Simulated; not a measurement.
{"material": "R-3m YOF(01-12) on I4₁/a SrZnF₄(112)", "family": "junctions of semiconductors and insulators", "design": {"substrate": "SrZnF4", "film": "YOF", "fit": 1}, "method": "One abrupt interface between two stoichiometric slabs in vacuum, at 0 K, with the film strained to the substrate. Indices are on the axes of each space group's standard setting. Each crystal was relaxed beforehand in r²SCAN+rVV10 in VASP. The learned potential PET-MAD ranked its faces and endings, and with D3 chose the arrangement, and but for magnetic metals and some other magnets set the film's thinning and inner displacements and each slab's far face, which DFT holds as they are. r²SCAN+rVV10 in our DFT code (PAW, 480 eV, dipole correction) relaxed up to 6 Å on each side of the interface, and the same atoms of each slab alone, for up to three pairs of endings. The values are those of the pair with the highest work of separation less the cost of its two cuts, which is the potential's less what the bare slabs gain in DFT. Band edges are those of the unstrained bulk crystals in HSE06, plus any spin–orbit shift from r²SCAN in VASP, lined up by the atoms' potentials in each slab's middle, and followed to the interface along any field there.", "check_against_measurements": {"summary": "The valence offsets were compared with published measurements on 103 pairs, whatever face was measured, and the conduction offsets on 40, many of them derived from measured gaps. They were 0.91 and 0.93 eV off (root mean square). Half of the valence offsets were within 0.38 eV, but 19 missed by over 1 eV, and the worst by 3.9 eV. Sorted afterwards, those with a face that is said to be made neutral by a partly filled plane, or with a warning of a field, did no better than predicting no change, and those with a gap of over 6 eV were about 1.2 eV off. The work and the dipole are unchecked. About a fifth of the library was added after this comparison: most of its magnets, ordered alloys and semimetals, every crystal of over 24 atoms, and those with Pr, Nd or a noble gas.", "properties": {"valence offset": {"bar": "missed, with a mean error in a change of 0.92 eV, against a bar of 0.35 and 1.76 for predicting no change", "least_change_taken_as_resolved": "0.95 eV"}, "conduction offset": {"bar": "missed, with a mean error in a change of 0.70 eV, against a bar of 0.35 and 1.42 for predicting no change", "least_change_taken_as_resolved": "0.95 eV"}}}, "known_limit": "Our DFT code often warns that a k-mesh, which is shifted off Γ, lacks the crystal's symmetry. For 107 bulk crystals with that warning, the HSE06 gaps were within 0.1 eV of VASP's. Its effect on the slabs is untested.", "warnings": ["Nothing tests how far the two crystals would react in time, or whether this interface could be grown. Other faces, endings or oxygen contents can give very different values."], "substrate": {"formula": "SrZnF4", "space_group": "I4_1/a", "lattice_lengths_A": [5.427, 5.427, 11.55], "face": "(112)", "cells_in_the_ending": 1, "outer_planes_before_relaxing": "F, F₂ at 0.5 Å, Sr₂Zn₂F at 1.2 Å, F at 1.6 Å", "on_the_relaxed_bare_face": "each element's outermost atom lies at a depth of 0.0 Å for F, 0.8 Å for Zn and 0.9 Å for Sr", "hse06_gap_eV": 7.66, "r2scan_rvv10_gap_without_spin_orbit_coupling_eV": 5.89, "spin_orbit_coupling_included": true, "bare_ionisation_energy_eV": 9.67, "bare_electron_affinity_eV": 2.01}, "film": {"formula": "YOF", "space_group": "R-3m", "lattice_lengths_A": [3.786, 3.786, 18.832], "face": "(01-12)", "cells_in_the_ending": 1, "outer_planes_before_relaxing": "OF, Y₂ at 0.8 Å, OF at 1.6 Å", "on_the_relaxed_bare_face": "each element's outermost atom lies at a depth of 0.0 Å for F, 0.2 Å for O and 0.9 Å for Y", "note": "The lattice lengths are the unstrained crystal's, and the bare levels the strained film's.", "hse06_gap_eV": 6.66, "r2scan_rvv10_gap_without_spin_orbit_coupling_eV": 5.47, "spin_orbit_coupling_included": true, "bare_ionisation_energy_eV": 7.56, "bare_electron_affinity_eV": 0.9}, "fit": "2 cells of YOF(01-12) on 1 of SrZnF₄(112), with [01-1-1] along [11-1], in 53.2 Å² and 144 atoms; the film is strained by +4.3% and +1.4% in the plane and −2.5% along its normal", "values": {"valence_offset_eV": 2.43, "conduction_offset_eV": 1.43, "work_of_separation_J_per_m2": 1.58, "shortest_distance_across_A": 1.92, "interface_dipole_eV": 0.32, "alignment": "staggered (type II), with the lower conduction edge in SrZnF₄ and the higher valence edge in YOF"}, "standard_errors": {}, "definitions": {"valence_offset_eV": "The film's valence edge less the substrate's.", "conduction_offset_eV": "The film's conduction edge less the substrate's.", "work_of_separation_J_per_m2": "The energy to part the interface into two relaxed slabs, with the film still strained.", "shortest_distance_across_A": "The shortest distance between an atom of the substrate and one of the film.", "interface_dipole_eV": "How far joining raises the film's levels against the substrate's, from where a common vacuum level puts them."}, "search": ["the learned potential PET-MAD, with D3's dispersion, relaxed 32 placings, and has a work of separation of 1.59 J/m² for this one", "SrZnF₄ ends, before relaxing and in one cell of its face, in F, F₂ at 0.5 Å, Sr₂Zn₂F at 1.2 Å, F at 1.6 Å", "YOF ends, before relaxing and in one cell of its face, in OF, Y₂ at 0.8 Å, OF at 1.6 Å"], "other_endings": [], "bonding": "shortest distance across 1.92 Å (O–Zn, the film's atom first); contacts within 1.17 times their covalent radii and 0.7 Å of both atoms' shortest: O–Zn 1.9 per nm² at 1.92 Å, Y–F 7.5 per nm² at 2.22–2.49 Å, F–Sr 1.9 per nm² at 2.41 Å, O–Sr 1.9 per nm² at 2.47 Å", "structure": {"cell_A": [[6.934, 0.0, 0.0], [0.0, 7.674, 0.0], [0.0, 0.0, 50.4]], "symbols": "F F F F Sr Sr Zn Zn F F F F F F F F Sr Sr Zn Zn F F F F F F F F Sr Sr Zn Zn F F F F F F F F Sr Sr Zn Zn F F F F F F F F Sr Sr Zn Zn F F F F F F F F Sr Sr Zn Zn F F F F O F Y Y F O O F Y Y F O O F Y Y F O O F Y Y F O O F Y Y F O O F Y Y F O O F Y Y F O O F Y Y F O O F Y Y F O O F Y Y F O O F Y Y F O O F Y Y F O", "substrate_atoms": 72, "positions_from_the_learned_potential_A": [[0.67, 4.0, 7.21], [3.84, 6.05, 7.3], [1.49, 0.56, 7.26], [4.16, 1.64, 7.69], [6.6, 1.85, 8.1], [3.05, 3.9, 8.08], [6.7, 5.42, 8.36], [3.12, 7.64, 8.02], [5.43, 4.03, 8.62], [1.59, 5.68, 8.97], [6.09, 7.19, 8.8], [1.68, 2.37, 9.42], [3.29, 7.49, 9.96], [5.97, 2.14, 10.46], [3.55, 4.12, 10.54], [6.38, 5.35, 10.89], [1.92, 5.79, 11.32], [5.37, 7.61, 11.25], [1.92, 1.93, 11.26], [5.3, 3.76, 11.25], [0.88, 0.33, 11.57], [3.63, 1.6, 12.07], [1.25, 3.53, 12.1], [3.97, 6.08, 12.58], [5.43, 3.52, 13.18], [1.22, 6.07, 13.65], [5.77, 0.32, 13.69], [1.58, 1.61, 14.19], [4.03, 1.92, 14.48], [0.56, 3.84, 14.48], [4.03, 5.76, 14.48], [0.56, 0.0, 14.48], [3.02, 4.15, 14.76], [5.76, 5.43, 15.26], [3.37, 7.36, 15.3], [6.1, 2.24, 15.78], [0.62, 7.35, 16.37], [3.34, 2.23, 16.85], [0.96, 4.16, 16.89], [3.7, 5.45, 17.39], [6.15, 5.76, 17.67], [2.69, 0.0, 17.67], [6.15, 1.92, 17.67], [2.69, 3.84, 17.67], [5.14, 0.31, 17.96], [0.95, 1.6, 18.46], [5.5, 3.53, 18.5], [1.29, 6.08, 18.97], [2.74, 3.52, 19.57], [5.51, 6.07, 20.09], [3.09, 0.41, 20.07], [5.83, 1.57, 20.63], [1.34, 1.95, 20.9], [4.82, 3.79, 20.86], [1.31, 5.75, 20.85], [4.77, 7.66, 20.85], [0.32, 4.14, 21.07], [3.09, 5.47, 21.52], [0.79, 7.37, 21.72], [3.36, 2.27, 22.29], [4.73, 7.49, 22.78], [0.65, 2.3, 23.34], [5.22, 4.07, 23.26], [1.0, 5.43, 23.74], [3.44, 5.68, 23.91], [6.89, 0.01, 24.01], [3.54, 1.91, 24.16], [6.86, 3.86, 24.33], [2.49, 0.33, 24.75], [5.31, 1.72, 24.89], [2.74, 3.51, 24.94], [5.5, 5.97, 25.07], [2.54, 3.82, 43.0], [6.18, 5.74, 43.19], [0.44, 3.82, 42.3], [3.44, 5.74, 42.29], [4.98, 7.66, 41.64], [1.31, 5.74, 41.47], [3.72, 5.74, 40.07], [0.13, 3.82, 39.99], [1.53, 5.74, 39.29], [4.63, 7.66, 39.27], [6.04, 5.75, 38.59], [2.45, 7.66, 38.51], [4.83, 3.83, 37.02], [1.22, 5.73, 36.95], [2.64, 3.82, 36.28], [5.74, 5.76, 36.23], [0.22, 0.0, 35.56], [3.56, 5.74, 35.49], [5.95, 5.75, 34.0], [2.35, 3.81, 33.93], [3.76, 5.74, 33.26], [6.87, 3.84, 33.21], [1.35, 5.76, 32.54], [4.68, 7.66, 32.47], [0.14, 3.82, 30.98], [3.44, 5.76, 30.91], [4.86, 3.84, 30.22], [1.03, 5.75, 30.21], [2.45, 0.01, 29.47], [5.8, 5.74, 29.49], [1.23, 5.69, 28.03], [4.61, 3.98, 27.78], [6.09, 5.77, 27.21], [2.18, 3.81, 27.16], [3.12, 5.8, 26.3], [0.1, 0.04, 26.48], [2.54, 7.66, 43.0], [6.18, 1.9, 43.19], [0.44, 7.66, 42.3], [3.44, 1.9, 42.29], [4.98, 3.82, 41.64], [1.31, 1.9, 41.47], [3.72, 1.9, 40.07], [0.13, 7.66, 39.99], [1.53, 1.9, 39.29], [4.63, 3.83, 39.27], [6.04, 1.91, 38.59], [2.45, 3.82, 38.51], [4.83, 7.67, 37.02], [1.22, 1.9, 36.95], [2.64, 7.66, 36.28], [5.74, 1.92, 36.23], [0.22, 3.84, 35.56], [3.56, 1.9, 35.49], [5.95, 1.91, 34.0], [2.35, 7.65, 33.93], [3.76, 1.9, 33.26], [6.87, 0.0, 33.21], [1.35, 1.92, 32.54], [4.68, 3.82, 32.47], [0.13, 0.01, 30.98], [3.45, 1.89, 30.92], [4.87, 7.66, 30.23], [1.03, 1.93, 30.19], [2.52, 3.81, 29.49], [5.73, 1.92, 29.4], [1.19, 1.98, 28.0], [4.6, 7.5, 27.84], [5.99, 1.9, 27.17], [2.16, 0.03, 27.2], [3.53, 1.87, 26.78], [0.05, 3.79, 26.25]], "relaxed_positions_A": [[0.67, 4.0, 7.21], [3.84, 6.05, 7.3], [1.49, 0.56, 7.26], [4.16, 1.64, 7.69], [6.6, 1.85, 8.1], [3.05, 3.9, 8.08], [6.7, 5.42, 8.36], [3.12, 7.64, 8.02], [5.43, 4.03, 8.62], [1.59, 5.68, 8.97], [6.09, 7.19, 8.8], [1.68, 2.37, 9.42], [3.29, 7.49, 9.96], [5.97, 2.14, 10.46], [3.55, 4.12, 10.54], [6.38, 5.35, 10.89], [1.92, 5.79, 11.32], [5.37, 7.61, 11.25], [1.92, 1.93, 11.26], [5.3, 3.76, 11.25], [0.88, 0.33, 11.57], [3.63, 1.6, 12.07], [1.25, 3.53, 12.1], [3.97, 6.08, 12.58], [5.43, 3.52, 13.18], [1.22, 6.07, 13.65], [5.77, 0.32, 13.69], [1.58, 1.61, 14.19], [4.03, 1.92, 14.48], [0.56, 3.84, 14.48], [4.03, 5.76, 14.48], [0.56, 0.0, 14.48], [3.02, 4.15, 14.76], [5.76, 5.43, 15.26], [3.37, 7.36, 15.3], [6.1, 2.24, 15.78], [0.62, 7.35, 16.37], [3.34, 2.23, 16.85], [0.96, 4.16, 16.89], [3.7, 5.45, 17.39], [6.15, 5.76, 17.67], [2.69, 0.0, 17.67], [6.15, 1.92, 17.67], [2.69, 3.84, 17.67], [5.14, 0.31, 17.96], [0.95, 1.6, 18.46], [5.5, 3.53, 18.5], [1.29, 6.08, 18.97], [2.74, 3.52, 19.57], [5.5, 6.07, 20.08], [3.09, 0.41, 20.07], [5.83, 1.58, 20.61], [1.34, 1.95, 20.9], [4.81, 3.79, 20.86], [1.3, 5.75, 20.86], [4.78, 7.66, 20.85], [0.31, 4.14, 21.06], [3.09, 5.48, 21.52], [0.77, 7.38, 21.7], [3.35, 2.26, 22.29], [4.74, 7.49, 22.77], [0.65, 2.29, 23.33], [5.21, 4.06, 23.26], [1.0, 5.43, 23.7], [3.44, 5.69, 23.91], [6.9, 0.01, 24.0], [3.54, 1.92, 24.16], [6.86, 3.86, 24.32], [2.49, 0.33, 24.73], [5.32, 1.73, 24.88], [2.74, 3.52, 24.92], [5.51, 5.96, 25.05], [2.54, 3.82, 42.97], [6.17, 5.74, 43.15], [0.43, 3.82, 42.26], [3.43, 5.74, 42.25], [4.98, 7.66, 41.61], [1.31, 5.74, 41.43], [3.71, 5.74, 40.03], [0.12, 3.82, 39.95], [1.52, 5.74, 39.25], [4.63, 7.67, 39.24], [6.04, 5.75, 38.55], [2.45, 7.66, 38.47], [4.82, 3.84, 36.99], [1.22, 5.74, 36.91], [2.63, 3.82, 36.24], [5.74, 5.76, 36.2], [0.22, 0.0, 35.53], [3.55, 5.74, 35.45], [5.95, 5.75, 33.97], [2.34, 3.82, 33.89], [3.76, 5.74, 33.22], [6.86, 3.84, 33.18], [1.34, 5.76, 32.51], [4.68, 7.66, 32.43], [0.14, 3.82, 30.95], [3.43, 5.76, 30.88], [4.86, 3.84, 30.19], [1.03, 5.75, 30.18], [2.46, 0.01, 29.44], [5.79, 5.75, 29.47], [1.22, 5.7, 28.0], [4.61, 3.98, 27.75], [6.09, 5.77, 27.19], [2.18, 3.81, 27.15], [3.13, 5.81, 26.29], [0.1, 0.04, 26.47], [2.54, 7.66, 42.97], [6.17, 1.9, 43.15], [0.43, 7.66, 42.26], [3.43, 1.91, 42.25], [4.98, 3.82, 41.61], [1.31, 1.9, 41.43], [3.71, 1.91, 40.03], [0.12, 7.66, 39.95], [1.52, 1.91, 39.25], [4.63, 3.83, 39.24], [6.04, 1.91, 38.55], [2.45, 3.82, 38.47], [4.82, 7.67, 36.99], [1.22, 1.9, 36.91], [2.63, 7.66, 36.24], [5.74, 1.92, 36.2], [0.22, 3.84, 35.53], [3.55, 1.91, 35.45], [5.95, 1.92, 33.97], [2.34, 7.65, 33.89], [3.76, 1.9, 33.22], [6.86, 0.0, 33.18], [1.34, 1.92, 32.51], [4.68, 3.83, 32.43], [0.13, 0.02, 30.94], [3.43, 1.9, 30.9], [4.87, 7.66, 30.2], [1.03, 1.93, 30.16], [2.53, 3.82, 29.46], [5.72, 1.92, 29.38], [1.19, 1.98, 27.97], [4.61, 7.51, 27.81], [5.99, 1.9, 27.14], [2.16, 0.03, 27.18], [3.53, 1.87, 26.75], [0.06, 3.8, 26.23]], "largest_force_eV_per_A": 0.071}, "run_times": ["structure search with the learned potential PET-MAD and D3 (144 atoms): 533 s on 16 vCPUs (AMD EPYC).", "r²SCAN+rVV10 potentials and edges of a bulk crystal in our DFT code, 2 runs (6 to 12 atoms): 11 s each on 16 vCPUs (AMD EPYC, Intel Xeon).", "HSE06 band edges of a bulk crystal in our DFT code, 2 runs (6 to 12 atoms): 9 to 19 s each on 16 vCPUs (AMD EPYC).", "r²SCAN+rVV10 relaxation of a slab in our DFT code, 3 runs (72 to 144 atoms): 30 to 211 s each on 16 vCPUs (AMD EPYC).", "r²SCAN+rVV10 single point of a slab in our DFT code, 3 runs (72 to 144 atoms): 53 to 364 s each on 16 vCPUs (AMD EPYC, Intel Xeon)."]}